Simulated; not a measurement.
{"material": "amorphous Si₈₀Sr₂₀ oxide", "family": "silicate, aluminate and oxynitride glasses", "design": {"Al": 0, "Mg": 0, "Sr": 20, "La": 0, "Y": 0, "Sc": 0, "Ta": 0, "Ti": 0, "nitrogen": 0}, "nominal_atomic_percent": {"Si": 28.57, "Sr": 7.14, "O": 64.29}, "method": "One small cell of this glass, which a learned potential quenched from the melt. r²SCAN in the DFT code relaxed the atoms without spin, in a cell whose volume the potential had set, and HSE06 was run on the result. A gap lies between a cell's highest filled and lowest empty levels at Γ, so tail and defect states count. The formation energy is from the elements' crystals and O₂ and N₂ molecules, with no correction. The quench is many orders of magnitude faster than any real melt's, and the glass has no hydrogen or pores, so a deposited film may be denser or lighter. This composition may crystallise or unmix when it is really melted.", "check_against_measurements": "None of these values has been checked against measurements.", "atoms_in_the_cell": {"O": 52, "Si": 23, "Sr": 6}, "shows_crystalline_order": false, "formation_energy_ev_per_atom": -3.004, "r2scan_gap_ev": 4.596, "hse06_gap_ev": 5.659, "relaxation": {"converged": true, "steps": 9, "energy_change_ev": -0.112, "largest_force_left_ev_per_angstrom": 0.03}, "structure_from_the_learned_potential": {"cubic_cell_side_angstrom": 10.701, "positions_angstrom": {"O": [[2.145, 9.964, 4.284], [5.854, 7.539, 6.07], [8.921, 0.247, 6.456], [0.876, 2.962, 2.8], [4.136, 1.513, 0.085], [3.984, 9.437, 6.117], [8.175, 4.611, 1.572], [7.695, 6.001, 7.359], [8.47, 0.948, 8.979], [7.774, 9.19, 10.185], [5.296, 4.642, 0.694], [2.135, 5.292, 3.421], [10.395, 3.103, 5.129], [10.605, 0.758, 3.829], [3.664, 1.227, 4.858], [1.704, 8.577, 8.147], [8.02, 9.431, 4.377], [1.516, 4.61, 0.898], [0.317, 9.285, 0.024], [8.887, 2.543, 2.988], [7.516, 6.676, 0.017], [3.457, 7.447, 9.759], [6.351, 0.399, 5.476], [10.442, 9.182, 5.183], [10.603, 10.292, 8.238], [3.658, 4.727, 5.489], [2.784, 6.286, 7.399], [8.212, 4.522, 9.508], [3.503, 3.37, 2.313], [1.158, 6.331, 9.445], [6.19, 3.306, 2.859], [5.415, 9.09, 3.968], [7.42, 2.252, 0.729], [5.443, 8.183, 0.512], [7.146, 3.377, 7.404], [1.906, 0.154, 6.674], [2.264, 0.384, 9.199], [4.718, 1.255, 8.199], [2.902, 9.212, 1.043], [4.765, 5.457, 3.222], [6.338, 7.849, 8.61], [0.506, 9.242, 2.572], [6.646, 0.277, 2.706], [4.058, 3.96, 7.913], [1.36, 7.158, 1.26], [3.597, 7.255, 4.659], [8.268, 8.468, 6.845], [9.938, 5.944, 0.238], [10.552, 2.068, 7.547], [4.456, 9.852, 9.61], [9.683, 4.484, 7.275], [1.527, 4.01, 6.853]], "Si": [[6.995, 7.407, 7.178], [8.927, 9.512, 5.691], [2.999, 4.702, 7.02], [8.416, 5.367, 0.186], [4.702, 8.306, 5.185], [8.162, 4.503, 7.843], [3.511, 5.713, 4.202], [1.513, 10.211, 8.088], [4.968, 4.235, 2.161], [0.564, 9.975, 3.994], [7.637, 3.119, 2.036], [0.049, 3.417, 6.688], [6.605, 10.274, 4.132], [1.255, 8.789, 1.196], [2.339, 7.159, 8.653], [3.009, 10.639, 5.507], [9.578, 0.83, 7.865], [4.014, 8.68, 10.639], [1.994, 4.052, 2.364], [6.739, 7.987, 10.238], [0.861, 5.964, 0.32], [10.352, 2.366, 3.701], [3.862, 0.702, 9.448]], "Sr": [[4.278, 0.84, 2.377], [5.258, 2.608, 6.066], [5.762, 3.161, 9.627], [9.803, 8.101, 9.141], [8.564, 0.224, 0.878], [6.572, 10.499, 7.918]]}}, "structure_relaxed_by_dft": {"cubic_cell_side_angstrom": 10.701, "positions_angstrom": {"O": [[2.133, 9.993, 4.291], [5.845, 7.565, 6.062], [8.906, 0.208, 6.486], [0.908, 2.978, 2.816], [4.075, 1.59, 0.089], [3.968, 9.444, 6.101], [8.144, 4.615, 1.547], [7.598, 5.95, 7.355], [8.51, 0.927, 8.999], [7.732, 9.225, 10.218], [5.294, 4.718, 0.713], [2.153, 5.317, 3.41], [10.343, 3.091, 5.102], [10.602, 0.76, 3.785], [3.69, 1.225, 4.855], [1.688, 8.559, 8.113], [8.019, 9.424, 4.368], [1.572, 4.583, 0.891], [0.339, 9.251, 0.042], [8.913, 2.541, 2.902], [7.628, 6.703, 10.636], [3.467, 7.478, 9.72], [6.356, 0.379, 5.508], [10.434, 9.198, 5.175], [10.631, 10.299, 8.244], [3.634, 4.748, 5.491], [2.764, 6.277, 7.395], [8.207, 4.491, 9.494], [3.545, 3.413, 2.34], [1.183, 6.333, 9.46], [6.202, 3.324, 2.849], [5.408, 9.117, 3.954], [7.363, 2.254, 0.707], [5.45, 8.066, 0.509], [7.132, 3.324, 7.428], [1.939, 0.186, 6.692], [2.301, 0.299, 9.237], [4.715, 1.232, 8.231], [2.906, 9.142, 1.068], [4.804, 5.484, 3.27], [6.355, 7.864, 8.601], [0.513, 9.23, 2.57], [6.668, 0.308, 2.73], [3.981, 3.922, 7.899], [1.336, 7.114, 1.292], [3.586, 7.281, 4.654], [8.278, 8.425, 6.832], [9.978, 5.85, 0.22], [10.526, 2.078, 7.522], [4.536, 9.897, 9.769], [9.637, 4.491, 7.237], [1.476, 4.034, 6.808]], "Si": [[6.987, 7.394, 7.17], [8.915, 9.498, 5.687], [2.96, 4.692, 7.004], [8.438, 5.335, 0.155], [4.701, 8.333, 5.172], [8.126, 4.466, 7.838], [3.521, 5.735, 4.208], [1.536, 10.199, 8.086], [5.007, 4.293, 2.178], [0.56, 9.977, 3.99], [7.624, 3.119, 1.997], [0.004, 3.424, 6.652], [6.612, 10.282, 4.146], [1.263, 8.741, 1.211], [2.333, 7.164, 8.639], [3.016, 10.658, 5.502], [9.589, 0.815, 7.867], [4.035, 8.651, 10.67], [2.033, 4.06, 2.373], [6.746, 7.984, 10.233], [0.885, 5.923, 0.322], [10.348, 2.369, 3.665], [3.87, 0.706, 9.493]], "Sr": [[4.328, 0.908, 2.376], [5.26, 2.603, 6.058], [5.64, 3.235, 9.632], [9.793, 8.12, 9.188], [8.553, 0.258, 0.889], [6.583, 10.534, 7.952]]}}, "run_times": ["a learned potential's quench at 7 K/ps in LAMMPS, 4 melts to a run, 4 runs (398 to 400 atoms): 2,931 to 3,392 s each on 4 vCPUs (AMD EPYC, Intel Xeon).", "a learned potential's quench of 6 small cells in LAMMPS (81 atoms): 222 s on 4 vCPUs (AMD EPYC).", "r²SCAN relaxation, 6 runs (79 to 81 atoms): 47 to 83 s each on 16 vCPUs (Intel Xeon).", "r²SCAN single point, 6 runs (79 to 81 atoms): 5 to 17 s each on 16 vCPUs (AMD EPYC, Intel Xeon).", "HSE06 single point, 6 runs (79 to 81 atoms): 14 to 34 s each on 16 vCPUs (Intel Xeon)."]}